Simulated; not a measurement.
{"formula": "CaScNi2Ge2", "space_group": "P-3m1", "property": "orbital make-up of the electronic states", "method": {"name": "r²SCAN, with Löwdin's projections of the states", "program": "our DFT code", "known_error": "In our tests on 61 crystals, our DFT code and VASP agreed within 0.05 eV on a centre and 1 point on a share nine times in ten, but another choice of orbitals often changes a share by 10 to 60% of itself, and typically moves a centre by 0.1 eV, or by 0.3 for an early metal's d and 0.7 for a metal's p."}, "notes": ["Our DFT code projects the states on free atoms' orbitals, made orthogonal by Löwdin's method, and our own script averages over energy, so counts and shares are approximate.", "A shell's centre is the mean energy of the middle 80% of its filled states, over all its element's atoms, and its marks are the means around their 10% and 90% points. Its count includes its share of the bonds, so a formally empty shell has one too.", "Energies are from the Fermi level, and states are counted down to −12 eV, or −17 for Sc 3d, Ge 4s and Ge 4p. A shell may have gaps between its marks, so its centre is a mean and needn't be a level. Weight in a distant band can pull a mark far out, and the centre too.", "Densities of states are of both spins, and are converged to about 5%, except beside narrow peaks and in dips. Those at the Fermi level are averaged over about 0.1 eV, so beside a steep edge they take in its tail.", "The rest of the states lies in shells that aren't named, such as most elements' outer s, or in no orbital, as between the atoms. Most metals' empty p shells aren't projected on, so their neighbours' counts and shares take in part of that weight.", "The empty d shell of Ca is projected on for the shares, and not for the counts.", "The d shells of Ca and Sc are wide enough to take in part of the neighbours' states, so their weight in the filled states and at the Fermi level can be too high."], "structure": {"cell": {"a": 4.175, "c": 6.93}, "sites": [["Ca", "1a", 0, 0, 0], ["Sc", "1b", 0, 0, 0.5], ["Ni", "2d", "1/3", "2/3", 0.3209], ["Ge", "2d", "1/3", "2/3", 0.7065]], "relaxed_in": "r²SCAN", "starting_structure": "a guess, made by putting other elements into another crystal's structure, and relaxing or resizing it with learned potentials"}, "values": {"filled_shells": {"Sc 3d": {"electrons_per_atom": 2.0, "centre_eV": -2.36, "lower_mark_eV": -6.8, "upper_mark_eV": -0.4}, "Ni 3d": {"electrons_per_atom": 8.9, "centre_eV": -1.81, "lower_mark_eV": -3.0, "upper_mark_eV": -0.9}, "Ge 4s": {"electrons_per_atom": 1.5, "centre_eV": -8.83, "lower_mark_eV": -9.9, "upper_mark_eV": -5.3}, "Ge 4p": {"electrons_per_atom": 3.5, "centre_eV": -2.75, "lower_mark_eV": -4.6, "upper_mark_eV": -0.6}}, "states_at_the_fermi_level_per_eV_per_atom": 0.51, "mean_states_per_eV_per_atom_in_ranges_from_the_fermi_level": {"−1.5 to 0 eV": 1.16, "−0.3 to 0 eV": 0.57, "0 to 0.3 eV": 0.38, "0 to 1.5 eV": 0.36}, "shares_at_the_fermi_level_percent": {"Ni 3d": 39, "Ge 4p": 29, "Sc 3d": 16, "Ca 3d": 10, "Ge 4s": 1, "the rest": 6}, "states_at_the_fermi_level_per_eV_per_atom_of_its_element": {"Ca 3d": 0.29, "Sc 3d": 0.5, "Ni 3d": 0.59, "Ge 4s": 0.009, "Ge 4p": 0.44}}, "ground_state": {"method": "r²SCAN", "program": "our DFT code", "energy_above_hull_meV_per_atom": 0, "magnetic_order": "none"}, "notes_on_the_results": {"notes": ["Within 1.5 eV of the Fermi level the density of states, per eV and atom and averaged over about 0.1 eV, is highest (3.62) at −1.45 eV. It stays above half of that from −1.58 to −1.27 eV, which reaches beyond those 1.5 eV. Within 1.5 eV of the Fermi level it is lowest (0.29) at +0.40 eV."]}, "run_times": {"this_property": ["Our DFT code, r²SCAN single point with density of states, 2 runs (6 atoms, 500 k-points, 3,240-point k-mesh for the density of states): 11 to 12 s each on 16 vCPUs (AMD EPYC).", "Of these, the runs added for the analysis of the shells (methods run: r²SCAN) used 2.9 vCPU-minutes.", "Of these, the runs added for the analysis of the Fermi level (methods run: r²SCAN) used 3.2 vCPU-minutes.", "A calculation may also rest on runs that weren't added for it."]}}